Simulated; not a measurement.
{"step": "MoOF4* + BH2* → MoOF3* + BH2F*", "face": "Mo(110)", "method": "r²SCAN+rVV10 single points in two plane-wave PAW programs, our DFT code and VASP 6.6.1 (at 600 eV, mostly on its GW or hard potentials, with real-space projectors and from a rough start in RPBE), on a saddle and the minima on its two sides, as rev-vdW-DF2 made them from a learned potential's path. They share the slab of 64 atoms, the k-mesh and the smearing. Both values are without spin, so that they can be compared. rev-vdW-DF2 found no moment at the saddle, though r²SCAN may have a lower, magnetic state. The minima needn't be the lowest states of the reactants and products, and a star marks what is adsorbed. This tests the programs, and says nothing of the functional's own error.", "bonded": {"before": "Mo to 4 Mo; F to 1 Mo (×3); O to 1 Mo; B to 4 Mo; H to 1 Mo (×2)", "top": "Mo to 4 Mo; F to 1 Mo (×3); O to 1 Mo; B to 3 Mo; H to 1 Mo (×2)", "after": "Mo to 4 Mo; F to 1 Mo; F to 2 Mo; O to 1 Mo; B to 3 Mo; H to 1 Mo (×2)"}, "top_above_the_minimum_before_it_eV": {"our DFT code": 0.908, "VASP": 0.906, "difference": "0.002 eV, 0.2% of their mean size"}, "top_above_the_minimum_after_it_eV": {"our DFT code": 0.823, "VASP": 0.796, "difference": "0.027 eV, 3.3% of their mean size"}, "run_times": ["r²SCAN+rVV10 single point on a slab in our DFT code, with a search for lower electronic states, 3 runs (73 atoms): 139 to 580 s each on 16 vCPUs (AMD EPYC, Intel Xeon)."]}